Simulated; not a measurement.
{"formula": "SrGa2(P2O7)2", "space_group": "P-1", "property": "lattice thermal conductivity", "of": {"temperature_K": 300}, "method": {"name": "the phonons' Boltzmann equation with three-phonon, four-phonon and isotope scattering, and wave-like tunnelling between branches, on forces from r²SCAN", "program": "The DFT code, phono3py 4.13 and FourPhonon 1.3, with our own scripts for the force constants", "known_error": "In our test of r²SCAN near 300 K on 44 crystals that are bonded in three dimensions, it lay typically 13% above single crystals' measured values and 50% above polycrystals', and one in ten was off by a factor of 2."}, "notes": ["The crystal is taken as perfectly ordered, and any mixing of its elements on one kind of site, as in a solid solution, would usually lower the conductivity, and greatly if their masses differ widely.", "The conductivity is a mean over directions, for the perfect lattice as it is at 0 K, whether or not that survives to this temperature.", "The force constants were fitted to the forces in 142 randomly displaced supercells, with Born charges found by perturbation theory with r²SCAN.", "The strongest bonds set the cubic forces' share, which says little of a loosely held atom.", "The carriers' medians are weighted by the heat that each mode carries, and that of the free path needn't be the product of the other two. These medians follow whichever modes still carry the heat, so more scattering can raise them.", "Branches are counted from the lowest at each wavevector.", "The phonons' mesh has 315 wavevectors, and a listed mode's share of the heat is that of all its equivalent wavevectors together. The modes nearest Γ also stand for the longer waves that the mesh misses, so their shares, and those of the lowest frequencies, depend on the mesh.", "Tunnelling between branches is in the conductivity, and is left out of the shares of the heat and of the medians.", "Wavevectors q are in the reciprocal axes of the conventional cell.", "The remaining notes are on the crystal's structure and ground state.", "The gap in r²SCAN is typically 20 to 30% too narrow, by our tests."], "values": {"conductivity_W_per_m_K": 3.2, "conductivity_by_axis_W_per_m_K": {"a": 3.3, "b": 3.7, "c": 2.5}, "principal_conductivities_W_per_m_K": [2.5, 3.3, 3.7], "isotopically_pure_conductivity_W_per_m_K": 3.2, "conductivity_in_100_nm_grains_W_per_m_K": 2.6, "conductivity_by_axis_within_one_100_nm_grain_W_per_m_K": {"a": 2.8, "b": 2.9, "c": 2.1}, "frequency_below_which_heat_is_carried_in_100_nm_grains_cm-1": {"50%": 98, "90%": 264}, "percent_of_heat_by_the_lowest_three_branches_in_100_nm_grains": 42, "lattice_thermal_diffusivity_mm2_per_s": 1.4, "isochoric_heat_capacity_MJ_per_m3_K": 2.25, "heat_carriers": {"median_free_path_nm": 11, "median_speed_km_per_s": 2.9, "median_lifetime_ps": 3.6, "percent_of_heat_capacity_that_carries_half_the_heat": 1.3}, "frequency_below_which_heat_is_carried_cm-1": {"50%": 76, "90%": 230}, "percent_of_heat_by_frequency_cm-1": {"0 to 50": 31, "50 to 100": 29, "100 to 150": 16, "150 to 200": 10, "200 to 250": 5, "250 to 300": 2, "300 to 350": 1, "350 to 400": 1, "over 400": 4}, "percent_of_heat_by_branch": {"1": 17, "2": 18, "3": 16, "4": 9, "5": 7, "6": 4, "7 to 63": 29}, "modes_that_carry_the_most_heat": [{"branch": 3, "at": "q = (0, 1/7, 0)", "equivalent_wavevectors": 2, "frequency_cm-1": 52, "speed_km_per_s": 7.2, "lifetime_ps": 14, "percent_of_heat": 4.3}, {"branch": 1, "at": "q = (1/9, 1/7, 0)", "equivalent_wavevectors": 2, "frequency_cm-1": 33, "speed_km_per_s": 4.1, "lifetime_ps": 32, "percent_of_heat": 3.6}, {"branch": 3, "at": "q = (0, 0, 1/5)", "equivalent_wavevectors": 2, "frequency_cm-1": 48, "speed_km_per_s": 5.0, "lifetime_ps": 13, "percent_of_heat": 2.5}, {"branch": 2, "at": "q = (0, 1/7, 0)", "equivalent_wavevectors": 2, "frequency_cm-1": 27, "speed_km_per_s": 4.0, "lifetime_ps": 22, "percent_of_heat": 2.0}, {"branch": 3, "at": "q = (1/9, 0, 0)", "equivalent_wavevectors": 2, "frequency_cm-1": 50, "speed_km_per_s": 5.2, "lifetime_ps": 10, "percent_of_heat": 1.9}, {"branch": 2, "at": "q = (1/9, 0, 0)", "equivalent_wavevectors": 2, "frequency_cm-1": 31, "speed_km_per_s": 3.9, "lifetime_ps": 18, "percent_of_heat": 1.9}, {"branch": 1, "at": "q = (0, 0, 1/5)", "equivalent_wavevectors": 2, "frequency_cm-1": 31, "speed_km_per_s": 3.7, "lifetime_ps": 16, "percent_of_heat": 1.7}, {"branch": 2, "at": "q = (0, 0, 1/5)", "equivalent_wavevectors": 2, "frequency_cm-1": 34, "speed_km_per_s": 4.1, "lifetime_ps": 12, "percent_of_heat": 1.6}], "heat_capacity_weighted_anharmonic_linewidth_percent_of_frequency": 2.0, "cubic_forces_at_classical_thermal_displacements_percent_of_harmonic": 13, "four_phonon_percent_of_heat_carrying_phonons_scattering": 11, "tunnelling_percent_of_conductivity": 12}, "structure": {"cell": {"a": 4.741, "b": 7.08, "c": 7.732, "alpha": 90.03, "beta": 87.32, "gamma": 73.15}, "sites": [["Sr", "1a", 0, 0, 0], ["Ga", "1b", 0, 0, 0.5], ["Ga", "1e", 0.5, 0.5, 0], ["P", "2i", 0.0362, 0.3766, 0.2434], ["P", "2i", 0.384, 0.2342, 0.6961], ["O", "2i", 0.0961, 0.1836, 0.3372], ["O", "2i", 0.117, 0.6453, 0.9235], ["O", "2i", 0.1777, 0.103, 0.7008], ["O", "2i", 0.1912, 0.4525, 0.6455], ["O", "2i", 0.317, 0.4319, 0.2072], ["O", "2i", 0.3748, 0.8154, 0.4429], ["O", "2i", 0.4896, 0.2433, 0.8809]], "relaxed_in": "r²SCAN", "starting_structure": "a guess, made by putting other elements into another crystal's structure, and relaxing or resizing it with learned potentials"}, "ground_state": {"method": "r²SCAN", "program": "dft", "energy_above_hull_meV_per_atom": 0, "magnetic_order": "none"}, "notes_on_the_results": {"notes": ["The direction of the lowest principal value lies 17° from c.", "The conductivity would be 13% higher without four-phonon scattering, and 1% lower in the relaxation-time approximation.", "Our own correction for the longest sound waves, which phono3py's mesh samples poorly, gives 13% of the conductivity.", "The grains' walls are taken to scatter every phonon. The conductivity in grains includes 0.38 W/(m K) of tunnelling, which was calculated again with the walls' scattering added to the modes' widths. The values by axis within one grain include tunnelling.", "Tunnelling isn't calculated again for the mean values without four-phonon scattering and with one isotope of each element, but is held at 0.37 W/(m K).", "By the fitted force constants, the lowest optical mode at Γ is 56 cm⁻¹, moving the atoms mostly along a, with 83% of its kinetic energy on Sr; and the lowest mode of the waves that double the cell, at q = (0, 1/2, 0), is 47 cm⁻¹, moving the atoms mostly along a, with 89% of its kinetic energy on Sr. A mode can be low because its atoms are heavy, so these shares needn't show which atom is held most loosely.", "A separate calculation of its harmonic spectrum, by frozen waves, found no imaginary mode at its own wavevectors."]}, "run_times": {"this_property": ["Drawing of randomly displaced supercells: 6 s on 4 vCPUs (AMD EPYC).", "r²SCAN single point, 134 runs: from 7 s (63 atoms, 6 k-points) to 19 s (105 atoms, 2×2×2 k-mesh) on 16 vCPUs (AMD EPYC), summing to 26 min.", "r²SCAN single point, 12 runs: from 19 s to 22 s (both of those: 63 atoms, 4 k-points) on 4 vCPUs (AMD EPYC), summing to 4.0 min.", "r²SCAN DFPT permittivity and Born charges with their ground state (21 atoms, 40 k-points, further k-points of its own for the field's response): 23 s on 16 vCPUs (AMD EPYC).", "phono3py and FourPhonon, phonon Boltzmann transport with three-phonon scattering and randomly sampled four-phonon processes, after a fit of force constants to given forces (21 atoms, 315 three-phonon q-points): 17 min on 16 vCPUs (AMD EPYC).", "Together these used 12 vCPU-hours."]}}